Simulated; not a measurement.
{"formula": "Ba3SrRhO6", "space_group": "R-3c", "property": "magnetic ordering temperature, exchange couplings and magnons", "method": {"name": "r²SCAN fit to collinear orders' energies, with a classical Monte Carlo", "program": "The DFT code and UppASD 6.0.2", "known_error": "On insulators in our tests, it came within a quarter of the measured ordering temperature for 8 of 17, and was mostly too high."}, "notes": ["Those differ slightly, which adds to the error of any difference between the runs, and can by itself fail a check.", "These values belong to the calculated collinear order, which may well not be the real one, and another order would have others.", "The couplings are from the energies of collinear orders, with the relaxed crystal held. 10 runs were made, in cells of up to 44 atoms. The k-meshes have 54 to 108 points. The order's distortion, which is averaged out of the structure, is left out of these runs too. It lowers the calculated order, so the model can understate that order's stability and its ordering temperature.", "The Curie–Weiss temperature is much rougher than an ordering temperature, and can have the wrong sign where couplings compete.", "With the same couplings, quantum spins S would have mean-field and Curie–Weiss temperatures (S + 1)/S times as large as these classical ones.", "The remaining notes are on the crystal's structure and ground state.", "r²SCAN can choose the wrong magnetic order, or give one to a crystal that really has none."], "caution": "Some of these results are doubtful; see the notes after them.", "structure": {"cell": {"a": 10.25, "c": 12.113}, "sites": [["Ba", "18e", 0.3651, 0, 0.25], ["Sr", "6a", 0, 0, 0.25], ["Rh", "6b", 0, 0, 0], ["O", "36f", 0.02, 0.172, 0.4002]], "relaxed_in": "r²SCAN", "starting_structure": "a guess, made by putting other elements into another crystal's structure, and relaxing or resizing it with learned potentials"}, "values": {"curie_temperature_K": null}, "ground_state": {"method": "r²SCAN", "program": "dft", "energy_above_hull_meV_per_atom": 0, "magnetic_order": "ferromagnetic", "kind_of_order_is_decided_in_this_method": false}, "notes_on_the_results": {"notes": ["The fit is too poor for any of the figures below to be given as a value. Such a misfit comes from couplings of more than two spins, from orbitals that are filled differently in different orders, or from longer couplings than could be fitted.", "They are fitted to E = −Σ J e·e over pairs of unit vectors, so a positive J favours parallel spins. There are 3 couplings, out to 7.2 Å, which take in those of longer bonds. Of the couplings, 2 are too small to tell from none, and taken as none. The fit misses the energies by 7.1 meV per spin, where those energies span 38 meV per spin. The spins are Rh 1.0 μB, by the orders' net moments. In this method it is a metal, whose couplings can reach much further than these cells show, so the fit is rougher than an insulator's.", "The chief couplings in meV, each with the first atom's number of such neighbours: Rh–Rh +4.63 (6 at 6.25 Å).", "All of one atom's couplings add up to: Rh +27.8 meV.", "In the model this order is stable against every small turn, so no spiral, canting or other order lies lower.", "In a classical Monte Carlo (UppASD) it orders at 78 K, against 107 K in mean field. Moments this small change their size as they turn, which the model leaves out, so the temperatures may be wrong by a factor of two or more. The Curie–Weiss temperature is +107 K.", "Magnons, by UppASD's linear spin-wave theory without anisotropy: their band is 111 meV wide, and the stiffness D of ħω = Dq² is 299 meV Å², the geometric mean of three principal values that run from 110 to 490. That is an exchange stiffness A of 0.65 pJ/m. The higher magnons would be broadened by the electrons' spin flips.", "The remaining notes are on the crystal's structure and ground state.", "The magnetic order is undecided, since the lowest states are too close to rank with confidence.", "A distortion to a lower symmetry strains the crystal by up to 0.6% and shifts atoms by up to 0.04 Å, which is averaged out in the structure that is given.", "Without a U, the gap in r²SCAN of a compound with moments on an open d shell can be several times too narrow.", "The ground state leaves out spin–orbit coupling, which is strong on Rh, and can change or remove the moments, and with them the order and any gap."]}, "run_times": {"this_property": ["r²SCAN single point, 2 runs (spin-polarised): 34 s (22 atoms, 108 k-points) and 2.1 min (44 atoms, 4×4×4 k-mesh) on 16 vCPUs (AMD EPYC).", "r²SCAN single point, 8 runs (spin-polarised): from 15 s (22 atoms, 108 k-points) to 1.7 min (44 atoms, 72 k-points) on 16 vCPUs (AMD EPYC), summing to 6.8 min.", "UppASD, classical Heisenberg Monte Carlo temperature scan with the model's ground state and spin waves (2 spins and 6 couplings per cell, supercells of some thousands of spins): 14 s on 16 vCPUs (Intel Xeon).", "Together these used 2.6 vCPU-hours."]}}